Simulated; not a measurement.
{"series": "Adsorption of oxidants on GaN(0001), with three Cl for every four top Ga atoms", "what_changes": "the oxidant", "about": "These values are gathered from the members' own records, and the series may have further members that aren't given here. A pair of members is compared in the methods that have both. The methods disagree on it if two put it in opposite orders, each by more than any stated margin, and it's otherwise too close to tell if one is within that margin. Signs are counted likewise. A percentage is null where the mean size is within the margin. Agreement between methods doesn't show that they're right.", "quantities": [{"quantity": "adsorption energy, in eV", "methods_and_checks": ["Plane-wave PAW DFT, with one adsorbate in a periodic slab's cell. A learned potential proposed the poses, r²SCAN+rVV10 relaxed the best, and the other functionals took its lowest structure, which they relaxed again on metals and left as it was elsewhere, so another form may be lower in them. Each value is for the lowest structure found in which the adsorbate stays whole, counted from the clean slab and the free adsorbate, and is negative for binding. A member that reacted in every start, or in effect in its lowest structure, is missing. Reactions weren't searched for and no barrier was calculated, so a member with no remark on a lower product may be only metastable too. Members can also differ in their cell, as each one's coverage shows, and unlike surfaces in their slab's thickness and in how fully they're ended."], "members": [{"member": "H2O", "note": "1.0 per nm²; O bonded to the surface's Ga at 1.93 Å, hydrogen-bonded; its class is unchecked against measurements; its own record has a doubt", "r²SCAN+rVV10": -1.04, "rev-vdW-DF2": -0.79, "RPBE-D3": -0.69, "HSE06-D3": -1.01, "ωB97M-V": -1.01}, {"member": "O2", "note": "1.0 per nm²; no bond to the surface; its class is unchecked against measurements", "r²SCAN+rVV10": -0.11, "rev-vdW-DF2": -0.08, "RPBE-D3": -0.08, "HSE06-D3": -0.09, "ωB97M-V": -0.11}, {"member": "O3", "note": "1.0 per nm²; O bonded to the surface's Ga at 1.99 Å; the search also met a lower product of a reaction, at -0.57 eV in r²SCAN+rVV10; its class is unchecked against measurements; its own record has a doubt", "r²SCAN+rVV10": -0.32, "rev-vdW-DF2": -0.16, "RPBE-D3": 0.12, "HSE06-D3": 0.12, "ωB97M-V": 0.09}], "agreement": {"margin": 0.05, "all methods": {"on_each_member's_sign": {"agree": 2, "disagree": 1}, "on_each_pair's_order": {"agree": 2, "disagree": 1}}, "rev-vdW-DF2 against r²SCAN+rVV10": {"on_each_member's_sign": {"agree": 3, "disagree": 0}, "on_each_pair's_order": {"agree": 3, "disagree": 0}, "mean_difference": 0.147, "mean_absolute_difference_as_percent_of_the_mean_size": 29.9, "mean_absolute_difference_in_changes_between_members_as_percent_of_their_mean_size": 23.7}, "RPBE-D3 against r²SCAN+rVV10": {"on_each_member's_sign": {"agree": 2, "disagree": 1}, "on_each_pair's_order": {"agree": 2, "disagree": 1}, "mean_difference": 0.273, "mean_absolute_difference_as_percent_of_the_mean_size": 55.8, "mean_absolute_difference_in_changes_between_members_as_percent_of_their_mean_size": 44.1}, "HSE06-D3 against r²SCAN+rVV10": {"on_each_member's_sign": {"agree": 2, "disagree": 1}, "on_each_pair's_order": {"agree": 2, "disagree": 1}, "mean_difference": 0.163, "mean_absolute_difference_as_percent_of_the_mean_size": 33.3, "mean_absolute_difference_in_changes_between_members_as_percent_of_their_mean_size": 45.2}, "ωB97M-V against r²SCAN+rVV10": {"on_each_member's_sign": {"agree": 2, "disagree": 1}, "on_each_pair's_order": {"agree": 2, "disagree": 1}, "mean_difference": 0.147, "mean_absolute_difference_as_percent_of_the_mean_size": 29.9, "mean_absolute_difference_in_changes_between_members_as_percent_of_their_mean_size": 44.1}}}]}